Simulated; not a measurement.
{"formula": "RaCuCmO2(BO3)", "space_group": "P4bm", "property": "effective masses", "method": {"name": "r²SCAN without spin–orbit coupling or phonons, as the bare bands' conductivity masses, averaged over each edge's carriers at 300 K", "program": "The DFT code and BoltzTraP2 26.3.1", "known_error": "We have no test on magnets or on f bands, whose masses depend strongly on the functional."}, "notes": ["A carrier's mass is the harmonic mean over directions.", "The distance to the next band is the least at one k-point, among the states within 0.1 eV of the edge.", "The masses are averaged over magnetic domains.", "The moments are held in their order, which a real crystal may have lost at 300 K. Another order, even of nearly the same energy, can halve or double a heavy mass.", "Values are capped at 50 mₑ. A heavier mass is only rough, and the interpolation's noise can make it far too light.", "In reality an actinide's 5f bands are much changed by spin–orbit coupling and by correlation, which are left out, so the figures for any edge that is made of them are only a rough guide.", "The remaining notes are on the crystal's structure and ground state.", "Nearly all the compounds of Cm and Ra from which the hull is built are copies of like elements' compounds, so a missing competing phase is likelier than usual.", "r²SCAN can choose the wrong magnetic order, or give one to a crystal that really has none."], "caution": "Some of these results are doubtful; see the notes after them.", "structure": {"cell": {"a": 5.544, "c": 7.642}, "sites": [["Ra", "2a", 0, 0, 0], ["Cu", "2b", 0.5, 0, 0.2847], ["Cm", "2a", 0, 0, 0.496], ["B", "2b", 0.5, 0, 0.7527], ["O", "2b", 0.5, 0, 0.9338], ["O", "4c", 0.1545, 0.6545, 0.6655], ["O", "4c", 0.2531, 0.7531, 0.296]], "relaxed_in": "r²SCAN", "starting_structure": "a guess, made by putting other elements into another crystal's structure, with its cell estimated from like compounds, by learned potentials and a fit to DFT's volumes"}, "values": {"electron_mass_mₑ": 1.0, "electron_masses_by_direction_mₑ": {"in the ab plane": 0.68, "along c": 48}, "electron_density_of_states_mass_mₑ": 1.9, "effective_density_of_conduction_states_at_300_K_per_cm3": 6.3e+19, "conduction_bottom_at": "M", "distance_to_the_next_conduction_band_of_its_spin_eV": 3.32, "hole_mass_mₑ": 0.67, "hole_masses_by_direction_mₑ": {"in the ab plane": 0.45, "along c": "over 50"}, "hole_density_of_states_mass_mₑ": 2.4, "effective_density_of_valence_states_at_300_K_per_cm3": 9.4e+19, "valence_top_at": "X", "distance_to_the_next_valence_band_of_its_spin_eV": 0.33}, "ground_state": {"method": "r²SCAN", "program": "dft", "energy_above_hull_meV_per_atom": 0, "magnetic_order": "antiferromagnetic"}, "notes_on_the_results": {"notes": ["Holes, whose edge lies at X: 0.45 mₑ in the ab plane and 130 along c, with a harmonic mean of 0.67. Their density-of-states mass, with all bands and valleys, is 2.41 mₑ. At the edge's own wavevector, the next band of its spin lies 0.53 eV lower. Among the states within 0.1 eV of the edge, that vertical distance falls to about 0.33 eV.", "The gap of these bands, 0.49 eV, is well under HSE06's, 2.69, so their edges may be other states than the real ones, or have other shapes.", "The remaining notes are on the crystal's structure and ground state.", "Without a U, the gap in r²SCAN of a compound with moments on an open d shell can be several times too narrow."]}, "run_times": {"this_property": ["r²SCAN single point with band energies, 6 runs (18 atoms, 245 k-points, spin-polarised): from 3.2 min (bands at 76 k-points) to 5.7 min (bands at 320 k-points) on 16 vCPUs (Intel Xeon), summing to 28 min.", "BoltzTraP2, band interpolation and Boltzmann transport (18 atoms, 6 bands, 726 irreducible k-points): 32 s on 4 vCPUs (AMD EPYC).", "Together these used 7.5 vCPU-hours."]}}